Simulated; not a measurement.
{"formula": "Fr2Au2Tl", "space_group": "C2/c", "property": "plasma frequency and Fermi velocity", "method": {"name": "r²SCAN", "program": "The DFT code and BoltzTraP2 26.3.1", "known_error": "In our tests on 28 metals, its plasma frequencies missed the measured ones by 13% in the median and were mostly too high, most of all in the magnets Fe and FeSn, at 1.7 and 2.6 times the measured."}, "notes": ["BoltzTraP2 interpolated the bands from 413 irreducible k-points. The sums over the Fermi surface are at 300 K, without spin–orbit coupling. The plasma frequency is Drude's, unscreened. All electrons are taken to have one mean free path λ, which isn't calculated. Correlations that make electrons heavier are left out.", "The remaining notes are on the crystal's structure and ground state.", "Nearly all the compounds of Fr from which the hull is built are copies of like elements' compounds, so a missing competing phase is likelier than usual."], "values": {"plasma_frequency_eV": 1.69, "rms_fermi_velocity_1e5_m_per_s": 3.62, "resistivity_times_mean_free_path_1e-16_ohm_m2": 66.3, "lowest_plasma_frequency_eV": 1.52, "highest_plasma_frequency_eV": 1.94, "resistivity_times_mean_free_path_along_best_axis_1e-16_ohm_m2": 50.6, "resistivity_times_mean_free_path_along_worst_axis_1e-16_ohm_m2": 83.0}, "structure": {"cell": {"a": 12.134, "b": 7.23, "c": 8.923, "beta": 104.19}, "sites": [["Fr", "8f", 0.1439, 0.1344, 0.1312], ["Au", "8f", 0.1452, 0.3573, 0.4936], ["Tl", "4e", 0, 0.5923, 0.25]], "relaxed_in": "r²SCAN", "starting_structure": "a guess, made by putting other elements into another crystal's structure, with its cell estimated from like compounds, by learned potentials and a fit to DFT's volumes"}, "ground_state": {"method": "r²SCAN", "program": "dft", "energy_above_hull_meV_per_atom": 40, "magnetic_order": "none"}, "notes_on_the_results": {"notes": ["The plasma frequency is 1.94 eV at 16° from [101], 1.60 at 2° from [10−1] and 1.52 along b, with a root mean square of 1.69. On their own k-mesh, these sums have 0.32 states per eV and atom at the Fermi level.", "The resistivity times λ is 50.6 × 10⁻¹⁶ Ω m² at 19° from [101], 74.5 along [10−1] and 83.0 along b, with a harmonic mean of 66.3."]}, "run_times": {"this_property": ["r²SCAN single point with band energies, 5 runs (10 atoms, 147 k-points): from 27 s (bands at 57 k-points) to 84 s (bands at 413 k-points) on 16 vCPUs (Intel Xeon), summing to 4.9 min.", "BoltzTraP2, band interpolation and Boltzmann transport, 3 runs (10 atoms): from 2 s (4 bands, 57 irreducible k-points) to 3 s (5 bands, 413 irreducible k-points) on 4 vCPUs (AMD EPYC), summing to 8 s.", "Together these used 79 vCPU-minutes."]}}